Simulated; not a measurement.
{"property": "wetting of a surface by a metal: the energies of its first pseudomorphic layers", "metal": "Pt", "substrate": "bare ZrN(100)", "series": ["Whole layers on bare ZrN(100), by the metal", "Whole layers of Pt, by the substrate"], "slab": "The slab was cut from the bulk crystal, with 8 atomic layers. The lowest 2 are held at the bulk's places. Its cell has 16 atoms. ", "method": "Plane-wave PAW DFT, with a dipole correction, a 15×15 k-mesh and 0.15 eV of Gaussian smearing, from which the energies are extrapolated to none. r²SCAN+rVV10 (cutoff 570 eV) chose the structures. PBEsol (510 eV), rev-vdW-DF2 (510 eV) and RPBE (510 eV) relaxed those again wherever they give a value, with no wider search. All are on r²SCAN+rVV10's lattice. In the DFT code each final energy had a search for lower electronic states with collinear spins, which doesn't try every magnetic order. There is no spin–orbit, zero-point or thermal term, and no vibrations were calculated. The free atom is in each method's lowest state, which needn't be the real atom's.", "search": "Each layer has one atom in the face's smallest cell. It was relaxed from several symmetric places on each of the lowest stacks so far. Each method then relaxed the best again from a shifted start with no symmetry, while the other places may be saddles. The face's smallest cell allows nothing with a longer period, such as a slightly denser or looser layer, a dislocation, a ripple, or an alloy or antiferromagnetic order within a layer, any of which could lie lower. The clean face is unreconstructed too, which favours wetting where the real one reconstructs.", "definitions": "A layer's energy is the best stack's with it less the best without it, for each atom, over the unstrained bulk metal. If the first is negative, a whole layer is lower than large islands on this bare surface, so the metal wets it in equilibrium. If it's positive, this pseudomorphic layer alone doesn't wet.", "known_errors": "This method missed our own mark against measurements. In r²SCAN+rVV10 the first layer's sign gave the observed growth in 29 of 35 pairs, and wrongly said 'wets' in 1 and 'does not wet' in 5, while guessing that metals alone are wetted gets 29. Most of the latter misses are cobalt's. Real growth needn't be in equilibrium, and no nitride or carbide was among those pairs. On twelve of their own faces, metals' layers, which should be zero, were within 0.04 eV of it (about 1% of their cohesive energies). The smallest cell can hold a layer that isn't stable. ", "doubts": ["Some of these results are doubtful; see the notes after them."], "layers'_energies_over_the_bulk_metal_eV": {"layer 1": {"r²SCAN+rVV10": 0.77, "PBEsol": 1.17, "rev-vdW-DF2": 0.76, "RPBE": 0.53}, "layer 2": {"r²SCAN+rVV10": 0.21, "PBEsol": -0.1, "rev-vdW-DF2": 0.12, "RPBE": 0.25}, "layer 3": {"r²SCAN+rVV10": -0.01, "PBEsol": -0.03, "rev-vdW-DF2": 0.04, "RPBE": 0.08}}, "agreement_on_the_sign": {"layer 1": "all 4 methods agree", "layer 2": "the methods disagree", "layer 3": "too close to tell, as a value is within 0.04 eV of zero"}, "first_layer's_change_of_the_surface_energy_J_per_m2": {"r²SCAN+rVV10": 1.18, "PBEsol": 1.78, "rev-vdW-DF2": 1.16, "RPBE": 0.81}, "first_layer's_binding_against_free_atoms_eV": {"r²SCAN+rVV10": 5.34, "PBEsol": 5.25, "rev-vdW-DF2": 5.15, "RPBE": 4.3}, "free_atom's_unpaired_electrons": {"r²SCAN+rVV10": 2.0, "PBEsol": 2.0, "rev-vdW-DF2": 2.0, "RPBE": 2.0}, "bulk_metal_cohesive_energy_eV": {"r²SCAN+rVV10": 6.11, "PBEsol": 6.41, "rev-vdW-DF2": 5.9, "RPBE": 4.83}, "in_r²SCAN+rVV10": {"surface_cell_ang": [[2.693, -1.795], [1.795, 2.693]], "bulk_metal": "fcc, with a = 3.926 Å", "principal_strains_of_the_layers_percent": {"against its own fcc (100)": [16.6, 16.6], "against bcc (100) at the same volume per atom": [3.9, 3.9]}, "clean_slab": {"work_function_eV": 2.23}, "with 1 layer": {"neighbours_beneath_from_the_first_layer_up": ["2 Zr at 2.64 Å"], "top_layer's_other_places_over_this_one_eV": {"1 N at 2.14 Å, and straight above N at a depth of 2.14 Å": 0.07, "1 Zr at 2.40 Å, and straight above Zr at a depth of 2.40 Å": 0.13}, "bader_charges_from_the_first_layer_up_e": [-0.63], "Hirshfeld_moments_from_the_first_layer_up_muB": [0.0], "top_layer's_d_band_centre_within_-10_to_8_eV_of_the_Fermi_level_eV": -1.9, "work_function_eV": 4.83, "atoms_ang": ["Zr 0.000 0.000 2.000", "N 2.244 0.449 2.000", "N 0.000 0.000 4.289", "Zr 2.244 0.449 4.289", "Zr 0.000 0.000 6.578", "N 2.244 0.449 6.589", "N 0.000 0.000 8.868", "Zr 2.244 0.449 8.876", "Zr 0.000 0.000 11.178", "N 2.244 0.449 11.143", "N 0.000 0.000 13.489", "Zr 2.244 0.449 13.425", "Zr 0.000 0.000 15.819", "N 2.244 0.449 15.778", "Zr 2.244 0.449 18.465", "N 0.000 0.000 17.914", "Pt 1.346 -0.898 20.553"]}, "with 2 layers": {"neighbours_beneath_from_the_first_layer_up": ["1 N at 2.06 Å, and straight above N at a depth of 2.06 Å", "4 Pt at 2.74 Å, and straight above Zr at a depth of 3.24 Å"], "bader_charges_from_the_first_layer_up_e": [-0.32, -0.17], "Hirshfeld_moments_from_the_first_layer_up_muB": [0.0, 0.0], "top_layer's_d_band_centre_within_-10_to_8_eV_of_the_Fermi_level_eV": -1.53, "work_function_eV": 5.67, "atoms_ang": ["Zr 0.000 0.000 2.000", "N 2.244 0.449 2.000", "N 0.000 0.000 4.289", "Zr 2.244 0.449 4.289", "Zr 0.000 0.000 6.589", "N 2.244 0.449 6.582", "N 0.000 0.000 8.876", "Zr 2.244 0.449 8.869", "Zr 0.000 0.000 11.176", "N 2.244 0.449 11.152", "N 0.000 0.000 13.455", "Zr 2.244 0.449 13.438", "Zr 0.000 0.000 15.720", "N 2.244 0.449 15.816", "Zr 2.244 0.449 18.200", "N 0.000 0.000 17.878", "Pt 0.000 0.000 19.937", "Pt 2.244 0.449 21.439"]}, "with 3 layers": {"neighbours_beneath_from_the_first_layer_up": ["1 N at 2.06 Å, and straight above N at a depth of 2.06 Å", "4 Pt at 2.80 Å, and straight above Zr at a depth of 3.43 Å", "4 Pt at 2.57 Å and 1 Pt at 2.77 Å, and straight above Pt at a depth of 2.77 Å"], "bader_charges_from_the_first_layer_up_e": [-0.32, -0.05, -0.04], "Hirshfeld_moments_from_the_first_layer_up_muB": [0.0, 0.0, 0.0], "top_layer's_d_band_centre_within_-10_to_8_eV_of_the_Fermi_level_eV": -2.52, "work_function_eV": 5.1, "atoms_ang": ["Zr 0.000 0.000 2.000", "N 2.244 0.449 2.000", "N 0.000 0.000 4.289", "Zr 2.244 0.449 4.289", "Zr 0.000 0.001 6.590", "N 2.245 0.450 6.580", "N 0.001 0.002 8.873", "Zr 2.245 0.450 8.868", "Zr 0.002 0.002 11.165", "N 2.246 0.451 11.159", "N 0.002 0.003 13.434", "Zr 2.246 0.452 13.447", "Zr 0.002 0.004 15.695", "N 2.247 0.453 15.828", "Zr 2.247 0.453 18.136", "N 0.002 0.004 17.892", "Pt 0.004 0.007 19.955", "Pt 2.248 0.455 21.566", "Pt 4.492 0.904 22.727"]}}, "notes_on_the_results": {"doubts": ["The program questioned the state or energy of the free atom in PBEsol (fractionally_occupied_shell) and the free atom in rev-vdW-DF2 (fractionally_occupied_shell).", "Under the stack of 1 an atom of the substrate moved by 0.6 Å in r²SCAN+rVV10, 0.5 Å in PBEsol, 0.5 Å in rev-vdW-DF2 and 0.6 Å in RPBE, so the energy there includes a change of the substrate itself."]}, "run_times": ["r²SCAN+rVV10 relaxation of a clean slab (16 atoms): 335 s on 16 vCPUs (Intel Xeon).", "r²SCAN+rVV10 relaxation of whole layers, with the search for lower states, in the DFT code, 9 runs (17 to 19 atoms): 434 to 1,507 s each on 16 vCPUs (AMD EPYC, Intel Xeon).", "r²SCAN+rVV10 relaxation of whole layers from a shifted start, with no symmetry, in the DFT code, 7 runs (17 to 19 atoms): 103 to 290 s each on 16 vCPUs (AMD EPYC, Intel Xeon).", "PBEsol relaxation of a clean slab (16 atoms): 60 s on 16 vCPUs (Intel Xeon).", "PBEsol relaxation of whole layers, with the search for lower states, in the DFT code, 3 runs (17 to 19 atoms): 69 to 307 s each on 16 vCPUs (AMD EPYC, Intel Xeon).", "PBEsol relaxation of whole layers from a shifted start, with no symmetry, in the DFT code, 3 runs (17 to 19 atoms): 75 to 342 s each on 16 vCPUs (AMD EPYC, Intel Xeon).", "rev-vdW-DF2 relaxation of a clean slab (16 atoms): 21 s on 16 vCPUs (AMD EPYC).", "rev-vdW-DF2 relaxation of whole layers, with the search for lower states, in the DFT code, 3 runs (17 to 19 atoms): 76 to 603 s each on 16 vCPUs (AMD EPYC, Intel Xeon).", "rev-vdW-DF2 relaxation of whole layers from a shifted start, with no symmetry, in the DFT code, 3 runs (17 to 19 atoms): 123 to 148 s each on 16 vCPUs (AMD EPYC, Intel Xeon).", "RPBE relaxation of a clean slab (16 atoms): 52 s on 16 vCPUs (Intel Xeon).", "RPBE relaxation of whole layers, with the search for lower states, in the DFT code, 3 runs (17 to 19 atoms): 89 to 469 s each on 16 vCPUs (AMD EPYC, Intel Xeon).", "RPBE relaxation of whole layers from a shifted start, with no symmetry, in the DFT code, 3 runs (17 to 19 atoms): 77 to 112 s each on 16 vCPUs (AMD EPYC).", "r²SCAN+rVV10 single point of a clean slab, with the search for lower states, in the DFT code (16 atoms): 171 s on 16 vCPUs (AMD EPYC).", "r²SCAN+rVV10 states of a free atom in the DFT code (1 atoms): 323 s on 8 vCPUs (AMD EPYC).", "r²SCAN+rVV10 relaxation of a bulk metal in the DFT code (1 atoms): 10 s on 8 vCPUs (AMD EPYC).", "PBEsol single point of a clean slab, with the search for lower states, in the DFT code (16 atoms): 219 s on 16 vCPUs (Intel Xeon).", "PBEsol states of a free atom in the DFT code (1 atoms): 22 s on 8 vCPUs (AMD EPYC).", "PBEsol relaxation of a bulk metal in the DFT code (1 atoms): 7 s on 8 vCPUs (AMD EPYC).", "rev-vdW-DF2 single point of a clean slab, with the search for lower states, in the DFT code (16 atoms): 340 s on 16 vCPUs (Intel Xeon).", "rev-vdW-DF2 states of a free atom in the DFT code (1 atoms): 52 s on 8 vCPUs (AMD EPYC).", "rev-vdW-DF2 relaxation of a bulk metal in the DFT code (1 atoms): 14 s on 8 vCPUs (AMD EPYC).", "RPBE single point of a clean slab, with the search for lower states, in the DFT code (16 atoms): 247 s on 16 vCPUs (Intel Xeon).", "RPBE states of a free atom in the DFT code (1 atoms): 31 s on 8 vCPUs (AMD EPYC).", "RPBE relaxation of a bulk metal in the DFT code (1 atoms): 9 s on 8 vCPUs (AMD EPYC)."]}